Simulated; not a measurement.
{"material": "Pmn2₁ Cu₂CdSiS₄(010) on P4/nmm PrSF(001)", "family": "junctions of semiconductors and insulators", "design": {"substrate": "PrSF", "film": "Cu2CdSiS4", "fit": 1}, "method": "One abrupt interface between two stoichiometric slabs in vacuum, at 0 K, with the film strained to the substrate. Indices are on the axes of each space group's standard setting. Each crystal was relaxed beforehand in r²SCAN+rVV10 in VASP. The learned potential PET-MAD ranked its faces and endings, and with D3 chose the arrangement, and but for magnetic metals and some other magnets set the film's thinning and inner displacements and each slab's far face, which DFT holds as they are. r²SCAN+rVV10 in our DFT code (PAW, 480 eV, dipole correction) relaxed up to 6 Å on each side of the interface, and the same atoms of each slab alone, for up to three pairs of endings. The values are those of the pair with the highest work of separation less the cost of its two cuts, which is the potential's less what the bare slabs gain in DFT. Band edges are those of the unstrained bulk crystals in HSE06, plus any spin–orbit shift from r²SCAN in VASP, lined up by the atoms' potentials in each slab's middle, and followed to the interface along any field there.", "check_against_measurements": {"summary": "The valence offsets were compared with published measurements on 103 pairs, whatever face was measured, and the conduction offsets on 40, many of them derived from measured gaps. They were 0.91 and 0.93 eV off (root mean square). Half of the valence offsets were within 0.38 eV, but 19 missed by over 1 eV, and the worst by 3.9 eV. Sorted afterwards, those with a face that is said to be made neutral by a partly filled plane, or with a warning of a field, did no better than predicting no change, and those with a gap of over 6 eV were about 1.2 eV off. The work and the dipole are unchecked. About a fifth of the library was added after this comparison: most of its magnets, ordered alloys and semimetals, every crystal of over 24 atoms, and those with Pr, Nd or a noble gas.", "properties": {"valence offset": {"bar": "missed, with a mean error in a change of 0.92 eV, against a bar of 0.35 and 1.76 for predicting no change", "least_change_taken_as_resolved": "0.95 eV"}, "conduction offset": {"bar": "missed, with a mean error in a change of 0.70 eV, against a bar of 0.35 and 1.42 for predicting no change", "least_change_taken_as_resolved": "0.95 eV"}}}, "warnings": ["The 4f electrons of Pr are held in the core, as for a trivalent atom, by pslibrary's PAW files with an added f projector that was set by agreement with VASP.", "In real PrSF, 4f levels can lie inside this gap, which may then be narrower, and neither code has them.", "Nothing tests how far the two crystals would react in time, or whether this interface could be grown. Other faces, endings or oxygen contents can give very different values."], "substrate": {"formula": "PrSF", "space_group": "P4/nmm", "lattice_lengths_A": [3.972, 3.972, 6.928], "face": "(001)", "cells_in_the_ending": 1, "outer_planes_before_relaxing": "S, Pr at 0.8 Å, F₂ at 2.4 Å", "on_the_relaxed_bare_face": "each element's outermost atom lies at a depth of 0.0 Å for S, 0.9 Å for Pr and 2.5 Å for F", "hse06_gap_eV": 2.08, "r2scan_rvv10_gap_without_spin_orbit_coupling_eV": 1.63, "spin_orbit_coupling_included": true, "bare_ionisation_energy_eV": 6.92, "bare_electron_affinity_eV": 4.84}, "film": {"formula": "Cu2CdSiS4", "space_group": "Pmn2_1", "lattice_lengths_A": [7.579, 6.415, 6.223], "face": "(010)", "cells_in_the_ending": 1, "outer_planes_before_relaxing": "Cu₂S₂, SiS at 0.9 Å, CdS at 1.2 Å", "on_the_relaxed_bare_face": "each element's outermost atom lies at a depth of 0.0 Å for S, 0.7 Å for Cu, 1.0 Å for Si and 1.2 Å for Cd", "note": "The lattice lengths are the unstrained crystal's, and the bare levels the strained film's.", "hse06_gap_eV": 2.36, "r2scan_rvv10_gap_without_spin_orbit_coupling_eV": 1.44, "spin_orbit_coupling_included": true, "bare_ionisation_energy_eV": 5.95, "bare_electron_affinity_eV": 3.59}, "fit": "2 cells of Cu₂CdSiS₄(010) on 6 of PrSF(001), with [100] along [100], in 94.7 Å² and 236 atoms; the film is strained by +4.8% and −4.3% in the plane and −0.7% along its normal", "values": {"valence_offset_eV": 1.05, "conduction_offset_eV": 1.33, "work_of_separation_J_per_m2": 0.42, "shortest_distance_across_A": 2.23, "interface_dipole_eV": 0.09, "alignment": "staggered (type II), with the lower conduction edge in PrSF and the higher valence edge in Cu₂CdSiS₄"}, "standard_errors": {}, "definitions": {"valence_offset_eV": "The film's valence edge less the substrate's.", "conduction_offset_eV": "The film's conduction edge less the substrate's.", "work_of_separation_J_per_m2": "The energy to part the interface into two relaxed slabs, with the film still strained.", "shortest_distance_across_A": "The shortest distance between an atom of the substrate and one of the film.", "interface_dipole_eV": "How far joining raises the film's levels against the substrate's, from where a common vacuum level puts them."}, "search": ["the learned potential PET-MAD, with D3's dispersion, relaxed 32 placings, and has a work of separation of 0.47 J/m² for this one", "PrSF ends, before relaxing and in one cell of its face, in S, Pr at 0.8 Å, F₂ at 2.4 Å", "Cu₂CdSiS₄ ends, before relaxing and in one cell of its face, in Cu₂S₂, SiS at 0.9 Å, CdS at 1.2 Å", "the potential has no spin, and was given La in place of Pr"], "other_endings": [], "bonding": "shortest distance across 2.23 Å (Cu–S, the film's atom first); contacts within 1.17 times their covalent radii and 0.7 Å of both atoms' shortest: Cu–S 2.1 per nm² at 2.23–2.37 Å, S–Pr 4.2 per nm² at 3.19–3.41 Å", "structure": {"cell_A": [[7.944, 0.0, 0.0], [0.0, 11.916, 0.0], [0.0, 0.0, 60.48]], "symbols": "S Pr F F Pr S S Pr F F Pr S S Pr F F Pr S S Pr F F Pr S S Pr F F Pr S S Pr F F Pr S S Pr F F Pr S S Pr F F Pr S S Pr F F Pr S S Pr F F Pr S S Pr F F Pr S S Pr F F Pr S S Pr F F Pr S S Pr F F Pr S S Pr F F Pr S S Pr F F Pr S S Pr F F Pr S S Pr F F Pr S S S Cu Cu S Si Cd S S Cd Si S Cu Cu S S S S Cu Cu S Si Cd S S Cd Si S Cu Cu S S S S Cu Cu S Si Cd S S Cd Si S Cu Cu S S S S Cu Cu S Si Cd S S Cd Si S Cu Cu S S S S Cu Cu S Si Cd S S Cd Si S Cu Cu S S S S Cu Cu S Si Cd S S Cd Si S Cu Cu S S S S Cu Cu S Si Cd S S Cd Si S Cu Cu S S S S Cu Cu S Si Cd S S Cd Si S Cu Cu S S", "substrate_atoms": 108, "positions_from_the_learned_potential_A": [[1.99, 11.92, 7.79], [0.01, 1.98, 8.72], [0.01, 11.91, 10.36], [1.99, 1.98, 10.36], [1.99, 11.91, 11.99], [0.0, 1.99, 12.86], [1.99, 0.0, 14.93], [0.0, 1.99, 15.78], [0.0, 0.0, 17.36], [1.99, 1.99, 17.36], [1.99, 0.0, 18.94], [0.0, 1.99, 19.78], [1.99, 0.0, 21.86], [7.94, 1.98, 22.76], [7.94, 0.03, 24.43], [1.92, 1.98, 24.44], [1.99, 11.86, 26.04], [7.8, 1.97, 27.16], [1.99, 3.97, 7.79], [0.01, 5.95, 8.72], [0.01, 3.97, 10.36], [1.99, 5.95, 10.36], [1.99, 3.97, 11.99], [0.0, 5.96, 12.86], [1.99, 3.97, 14.93], [0.0, 5.96, 15.78], [0.0, 3.97, 17.36], [1.99, 5.96, 17.36], [1.99, 3.97, 18.94], [0.0, 5.96, 19.78], [1.99, 3.97, 21.86], [0.01, 5.94, 22.7], [7.94, 3.93, 24.44], [1.97, 5.92, 24.31], [1.98, 4.02, 26.05], [0.06, 6.02, 26.88], [1.99, 7.94, 7.79], [0.01, 9.92, 8.72], [0.01, 7.94, 10.36], [1.99, 9.93, 10.36], [1.99, 7.94, 11.99], [0.0, 9.93, 12.86], [1.99, 7.94, 14.93], [0.0, 9.93, 15.78], [0.0, 7.94, 17.36], [1.99, 9.93, 17.36], [1.99, 7.94, 18.94], [0.0, 9.93, 19.78], [1.99, 7.94, 21.86], [0.01, 9.94, 22.69], [0.01, 7.94, 24.3], [1.97, 9.95, 24.31], [2.01, 7.94, 25.86], [0.06, 9.85, 26.89], [5.96, 11.92, 7.79], [3.98, 1.98, 8.72], [3.98, 11.91, 10.36], [5.96, 1.98, 10.36], [5.96, 11.91, 11.99], [3.97, 1.99, 12.86], [5.96, 0.0, 14.93], [3.97, 1.99, 15.78], [3.97, 0.0, 17.36], [5.96, 1.99, 17.36], [5.96, 0.0, 18.94], [3.97, 1.99, 19.78], [5.96, 0.0, 21.86], [3.96, 1.98, 22.76], [3.97, 0.03, 24.37], [5.95, 1.99, 24.44], [5.96, 11.86, 26.04], [3.87, 1.98, 26.92], [5.96, 3.97, 7.79], [3.98, 5.95, 8.72], [3.98, 3.97, 10.36], [5.96, 5.95, 10.36], [5.96, 3.97, 11.99], [3.97, 5.96, 12.86], [5.96, 3.97, 14.93], [3.97, 5.96, 15.78], [3.97, 3.97, 17.36], [5.96, 5.96, 17.36], [5.96, 3.97, 18.94], [3.97, 5.96, 19.78], [5.96, 3.97, 21.86], [3.98, 5.94, 22.72], [3.97, 3.93, 24.39], [6.02, 5.93, 24.33], [5.96, 4.02, 26.06], [4.0, 6.04, 26.68], [5.96, 7.94, 7.79], [3.98, 9.92, 8.72], [3.98, 7.94, 10.36], [5.96, 9.93, 10.36], [5.96, 7.94, 11.99], [3.97, 9.93, 12.86], [5.96, 7.94, 14.93], [3.97, 9.93, 15.78], [3.97, 7.94, 17.36], [5.96, 9.93, 17.36], [5.96, 7.94, 18.94], [3.97, 9.93, 19.78], [5.96, 7.94, 21.86], [3.98, 9.94, 22.72], [3.99, 7.93, 24.24], [6.02, 9.95, 24.32], [6.0, 7.94, 25.88], [4.01, 9.85, 26.66], [2.12, 2.04, 52.69], [6.57, 2.04, 52.69], [2.31, 4.11, 51.92], [6.35, 4.1, 51.92], [0.36, 5.19, 51.88], [0.37, 1.37, 51.66], [4.35, 1.5, 51.53], [4.33, 4.89, 51.34], [0.37, 1.86, 49.54], [0.36, 4.4, 49.44], [4.34, 4.33, 49.26], [4.34, 2.21, 49.07], [2.31, 7.34, 48.43], [6.38, 7.34, 48.43], [2.58, 5.08, 48.3], [6.09, 5.09, 48.29], [2.11, 2.09, 46.24], [6.56, 2.09, 46.24], [2.38, 4.34, 46.15], [6.28, 4.34, 46.13], [0.36, 5.19, 45.47], [0.37, 1.35, 45.24], [4.33, 1.41, 45.12], [4.33, 4.83, 45.02], [0.36, 1.85, 43.16], [0.35, 4.38, 43.07], [4.34, 4.32, 42.94], [4.34, 2.21, 42.72], [2.31, 7.32, 42.05], [6.35, 7.31, 42.04], [2.59, 5.07, 41.95], [6.08, 5.06, 41.94], [2.11, 2.09, 39.87], [6.56, 2.09, 39.87], [2.38, 4.34, 39.77], [6.28, 4.34, 39.76], [0.36, 5.19, 39.09], [0.37, 1.35, 38.87], [4.33, 1.41, 38.75], [4.33, 4.83, 38.65], [0.36, 1.85, 36.79], [0.35, 4.38, 36.7], [4.34, 4.32, 36.57], [4.34, 2.21, 36.35], [2.31, 7.32, 35.68], [6.35, 7.31, 35.67], [2.59, 5.07, 35.58], [6.08, 5.06, 35.57], [2.12, 2.11, 33.55], [6.62, 2.11, 33.53], [2.38, 4.36, 33.4], [6.27, 4.35, 33.38], [0.36, 5.21, 32.73], [0.41, 1.33, 32.52], [4.36, 1.36, 32.56], [4.32, 4.91, 32.34], [0.61, 1.81, 30.47], [0.18, 4.28, 30.37], [4.31, 4.3, 30.29], [4.68, 2.22, 30.21], [2.37, 7.06, 29.77], [6.26, 7.21, 29.77], [2.48, 4.87, 29.31], [6.0, 5.06, 29.2], [2.12, 8.0, 52.69], [6.57, 8.0, 52.69], [2.31, 10.06, 51.92], [6.35, 10.06, 51.92], [0.36, 11.15, 51.88], [0.37, 7.32, 51.66], [4.35, 7.45, 51.53], [4.33, 10.85, 51.34], [0.37, 7.81, 49.54], [0.36, 10.35, 49.44], [4.34, 10.28, 49.26], [4.34, 8.17, 49.07], [2.31, 1.38, 48.43], [6.38, 1.38, 48.43], [2.58, 11.04, 48.3], [6.09, 11.04, 48.29], [2.11, 8.04, 46.24], [6.56, 8.05, 46.24], [2.38, 10.3, 46.15], [6.28, 10.3, 46.13], [0.36, 11.15, 45.47], [0.37, 7.3, 45.24], [4.33, 7.36, 45.12], [4.33, 10.79, 45.02], [0.36, 7.81, 43.16], [0.35, 10.34, 43.07], [4.34, 10.28, 42.94], [4.34, 8.16, 42.72], [2.31, 1.37, 42.05], [6.35, 1.35, 42.04], [2.59, 11.03, 41.95], [6.08, 11.02, 41.94], [2.11, 8.04, 39.87], [6.56, 8.05, 39.87], [2.38, 10.3, 39.77], [6.28, 10.3, 39.76], [0.36, 11.15, 39.09], [0.37, 7.3, 38.87], [4.33, 7.36, 38.75], [4.33, 10.79, 38.65], [0.36, 7.81, 36.79], [0.35, 10.34, 36.7], [4.34, 10.28, 36.57], [4.34, 8.16, 36.35], [2.31, 1.37, 35.68], [6.35, 1.35, 35.67], [2.59, 11.03, 35.58], [6.08, 11.02, 35.57], [2.1, 8.05, 33.5], [6.54, 8.05, 33.49], [2.36, 10.31, 33.4], [6.26, 10.32, 33.38], [0.35, 11.13, 32.72], [0.35, 7.32, 32.5], [4.32, 7.45, 32.29], [4.3, 10.75, 32.26], [0.36, 7.88, 30.42], [0.2, 10.47, 30.26], [4.24, 10.4, 30.12], [4.28, 8.24, 29.83], [3.08, 1.32, 28.92], [6.67, 1.51, 29.17], [2.46, 11.14, 29.24], [5.97, 11.19, 29.16]], "relaxed_positions_A": [[1.99, 11.92, 7.79], [0.01, 1.98, 8.72], [0.01, 11.91, 10.36], [1.99, 1.98, 10.36], [1.99, 11.91, 11.99], [0.0, 1.99, 12.86], [1.99, 0.0, 14.93], [0.0, 1.99, 15.78], [0.0, 0.0, 17.36], [1.99, 1.99, 17.36], [1.99, 0.0, 18.94], [0.0, 1.99, 19.78], [1.99, 0.0, 21.86], [7.93, 1.99, 22.75], [7.94, 0.03, 24.38], [1.91, 1.99, 24.39], [1.99, 11.86, 25.95], [7.81, 1.98, 27.06], [1.99, 3.97, 7.79], [0.01, 5.95, 8.72], [0.01, 3.97, 10.36], [1.99, 5.95, 10.36], [1.99, 3.97, 11.99], [0.0, 5.96, 12.86], [1.99, 3.97, 14.93], [0.0, 5.96, 15.78], [0.0, 3.97, 17.36], [1.99, 5.96, 17.36], [1.99, 3.97, 18.94], [0.0, 5.96, 19.78], [1.99, 3.97, 21.86], [0.0, 5.94, 22.68], [7.94, 3.93, 24.39], [1.96, 5.92, 24.25], [1.98, 4.04, 25.96], [0.06, 6.03, 26.79], [1.99, 7.94, 7.79], [0.01, 9.92, 8.72], [0.01, 7.94, 10.36], [1.99, 9.93, 10.36], [1.99, 7.94, 11.99], [0.0, 9.93, 12.86], [1.99, 7.94, 14.93], [0.0, 9.93, 15.78], [0.0, 7.94, 17.36], [1.99, 9.93, 17.36], [1.99, 7.94, 18.94], [0.0, 9.93, 19.78], [1.99, 7.94, 21.86], [0.01, 9.94, 22.68], [0.01, 7.94, 24.23], [1.96, 9.97, 24.25], [2.0, 7.95, 25.74], [0.05, 9.85, 26.8], [5.96, 11.92, 7.79], [3.98, 1.98, 8.72], [3.98, 11.91, 10.36], [5.96, 1.98, 10.36], [5.96, 11.91, 11.99], [3.97, 1.99, 12.86], [5.96, 0.0, 14.93], [3.97, 1.99, 15.78], [3.97, 0.0, 17.36], [5.96, 1.99, 17.36], [5.96, 0.0, 18.94], [3.97, 1.99, 19.78], [5.96, 0.0, 21.86], [3.96, 1.99, 22.75], [3.97, 0.04, 24.32], [5.95, 1.99, 24.39], [5.96, 11.86, 25.97], [3.89, 2.0, 26.8], [5.96, 3.97, 7.79], [3.98, 5.95, 8.72], [3.98, 3.97, 10.36], [5.96, 5.95, 10.36], [5.96, 3.97, 11.99], [3.97, 5.96, 12.86], [5.96, 3.97, 14.93], [3.97, 5.96, 15.78], [3.97, 3.97, 17.36], [5.96, 5.96, 17.36], [5.96, 3.97, 18.94], [3.97, 5.96, 19.78], [5.96, 3.97, 21.86], [3.98, 5.94, 22.71], [3.97, 3.93, 24.33], [6.02, 5.92, 24.26], [5.97, 4.03, 25.97], [3.99, 6.06, 26.58], [5.96, 7.94, 7.79], [3.98, 9.92, 8.72], [3.98, 7.94, 10.36], [5.96, 9.93, 10.36], [5.96, 7.94, 11.99], [3.97, 9.93, 12.86], [5.96, 7.94, 14.93], [3.97, 9.93, 15.78], [3.97, 7.94, 17.36], [5.96, 9.93, 17.36], [5.96, 7.94, 18.94], [3.97, 9.93, 19.78], [5.96, 7.94, 21.86], [3.98, 9.95, 22.71], [3.99, 7.94, 24.17], [6.02, 9.96, 24.26], [5.99, 7.95, 25.76], [4.0, 9.84, 26.56], [2.1, 2.04, 52.66], [6.56, 2.05, 52.66], [2.29, 4.11, 51.89], [6.33, 4.11, 51.89], [0.34, 5.2, 51.86], [0.35, 1.37, 51.63], [4.33, 1.5, 51.5], [4.31, 4.89, 51.31], [0.35, 1.86, 49.51], [0.34, 4.4, 49.41], [4.32, 4.33, 49.24], [4.32, 2.22, 49.04], [2.29, 7.34, 48.4], [6.36, 7.35, 48.4], [2.57, 5.09, 48.27], [6.07, 5.09, 48.26], [2.09, 2.09, 46.22], [6.55, 2.09, 46.21], [2.36, 4.34, 46.12], [6.26, 4.35, 46.1], [0.35, 5.2, 45.44], [0.35, 1.35, 45.22], [4.31, 1.41, 45.09], [4.31, 4.84, 45.0], [0.35, 1.85, 43.13], [0.34, 4.39, 43.04], [4.32, 4.33, 42.91], [4.32, 2.21, 42.69], [2.3, 7.33, 42.02], [6.34, 7.32, 42.02], [2.57, 5.07, 41.92], [6.06, 5.07, 41.91], [2.09, 2.09, 39.84], [6.55, 2.09, 39.84], [2.36, 4.34, 39.75], [6.26, 4.35, 39.73], [0.35, 5.2, 39.07], [0.35, 1.35, 38.85], [4.31, 1.41, 38.72], [4.31, 4.84, 38.62], [0.35, 1.85, 36.76], [0.34, 4.39, 36.67], [4.32, 4.33, 36.54], [4.32, 2.21, 36.32], [2.3, 7.33, 35.65], [6.34, 7.32, 35.64], [2.57, 5.07, 35.55], [6.06, 5.07, 35.54], [2.12, 2.1, 33.52], [6.59, 2.11, 33.5], [2.35, 4.36, 33.37], [6.26, 4.35, 33.34], [0.34, 5.21, 32.68], [0.39, 1.35, 32.49], [4.33, 1.35, 32.5], [4.3, 4.9, 32.28], [0.59, 1.83, 30.45], [0.16, 4.29, 30.31], [4.29, 4.29, 30.23], [4.7, 2.21, 30.17], [2.37, 7.05, 29.73], [6.24, 7.21, 29.72], [2.47, 4.86, 29.24], [5.98, 5.06, 29.13], [2.1, 8.0, 52.66], [6.56, 8.01, 52.66], [2.29, 10.07, 51.89], [6.33, 10.07, 51.89], [0.34, 11.16, 51.86], [0.35, 7.33, 51.63], [4.33, 7.46, 51.5], [4.31, 10.85, 51.31], [0.35, 7.82, 49.51], [0.34, 10.36, 49.41], [4.32, 10.29, 49.24], [4.32, 8.18, 49.04], [2.29, 1.39, 48.4], [6.36, 1.39, 48.4], [2.57, 11.05, 48.27], [6.07, 11.05, 48.26], [2.09, 8.05, 46.22], [6.55, 8.05, 46.21], [2.36, 10.3, 46.12], [6.26, 10.31, 46.1], [0.35, 11.15, 45.44], [0.35, 7.31, 45.22], [4.31, 7.37, 45.09], [4.31, 10.79, 45.0], [0.35, 7.81, 43.13], [0.34, 10.34, 43.04], [4.32, 10.28, 42.91], [4.32, 8.17, 42.69], [2.3, 1.37, 42.02], [6.34, 1.36, 42.02], [2.57, 11.03, 41.92], [6.06, 11.02, 41.91], [2.09, 8.05, 39.84], [6.55, 8.05, 39.84], [2.36, 10.3, 39.75], [6.26, 10.31, 39.73], [0.35, 11.15, 39.07], [0.35, 7.31, 38.85], [4.31, 7.37, 38.72], [4.31, 10.79, 38.62], [0.35, 7.81, 36.76], [0.34, 10.34, 36.67], [4.32, 10.28, 36.54], [4.32, 8.17, 36.32], [2.3, 1.37, 35.65], [6.34, 1.36, 35.64], [2.57, 11.03, 35.55], [6.06, 11.02, 35.54], [2.09, 8.05, 33.46], [6.53, 8.06, 33.46], [2.33, 10.31, 33.37], [6.26, 10.32, 33.35], [0.33, 11.14, 32.67], [0.34, 7.32, 32.47], [4.31, 7.45, 32.26], [4.29, 10.74, 32.21], [0.35, 7.89, 30.37], [0.19, 10.47, 30.2], [4.22, 10.4, 30.08], [4.27, 8.24, 29.79], [3.18, 1.29, 28.79], [6.7, 1.47, 29.09], [2.45, 11.16, 29.18], [5.96, 11.18, 29.09]], "largest_force_eV_per_A": 0.022}, "run_times": ["structure search with the learned potential PET-MAD and D3 (236 atoms): 354 s on 16 vCPUs (AMD EPYC).", "r²SCAN+rVV10 potentials and edges of a bulk crystal in our DFT code, 2 runs (6 to 16 atoms): 6 to 8 s each on 16 vCPUs (AMD EPYC, Intel Xeon).", "HSE06 band edges of a bulk crystal in our DFT code (6 atoms): 21 s on 16 vCPUs (Intel Xeon).", "HSE06 band edges of a bulk crystal in our DFT code (16 atoms): 22 s on 16 vCPUs (AMD EPYC).", "r²SCAN+rVV10 relaxation of a slab in our DFT code, 3 runs (108 to 236 atoms): 60 to 1,062 s each on 16 vCPUs (AMD EPYC).", "r²SCAN+rVV10 single point of a slab in our DFT code, 3 runs (108 to 236 atoms): 49 to 1,167 s each on 16 vCPUs (Intel Xeon)."]}